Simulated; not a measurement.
{"formula": "FrBiO2", "space_group": "C2/c", "property": "band gap", "method": {"name": "HSE06, without phonons or spin–orbit coupling, but for the values that name the coupling", "program": "dft", "known_error": "In our tests on 150 semiconductors to which it gave 1 to 4 eV, HSE06 missed the measured gap by 0.3 eV on average, and was up to about 1 eV too narrow in ionic ones."}, "notes": ["HSE06's band edges were sought on its k-mesh, at points where the ground state's bands lie at or near their edges, and where its own levels pointed to a narrower gap. So a place that symmetry doesn't fix is usually taken from those bands, and is only rough.", "The change that spin–orbit coupling makes to the gap is from HSE06 made self-consistent with it.", "In our tests on 16 gaps under 4 eV, HSE06 with the coupling was 0.2 eV narrower than measured on average, and it can be 1 eV narrower in an ionic crystal.", "Coordinates of k are in the reciprocal axes of the conventional cell.", "The remaining notes are on the crystal's structure and ground state.", "Nearly all the compounds of Fr from which the hull is built are copies of like elements' compounds, so a missing competing phase is likelier than usual."], "structure": {"cell": {"a": 8.284, "b": 9.459, "c": 5.95, "beta": 121.79}, "sites": [["Fr", "4e", 0, 0.1431, 0.25], ["Bi", "4e", 0, 0.5872, 0.25], ["O", "8f", 0.1738, 0.4478, 0.2033]], "relaxed_in": "r²SCAN+rVV10", "starting_structure": "a guess, made by putting other elements into another crystal's structure, with its cell estimated from like compounds, by learned potentials and a fit to DFT's volumes"}, "values": {"band_gap_eV": 3.43, "gap_type": "indirect", "valence_top_at": "zone-boundary point k = (0, 1, 0)", "conduction_bottom_at": "zone-boundary point k = (0.5, 0.5, 0)", "least_direct_gap_eV": 3.46, "least_direct_gap_at": "near k = (0.14, 1, 0.09)", "band_gap_with_spin_orbit_eV": 3.38, "gap_type_with_spin_orbit": "indirect, but nearly direct", "least_direct_gap_with_spin_orbit_eV": 3.39}, "ground_state": {"method": "r²SCAN+rVV10", "program": "dft", "energy_above_hull_meV_per_atom": 0, "band_gap_eV": 2.74, "band_gap_with_spin_orbit_eV": 2.68, "magnetic_order": "none"}, "run_times": {"this_property": ["HSE06 single point with band energies, 2 runs (8 atoms): 14 s (48 k-points, bands at 3 k-points) and 14 s (3×3×3 k-mesh, bands at 4 k-points) on 16 vCPUs (Intel Xeon).", "HSE06+SOC single point with band energies (8 atoms, 3×3×3 k-mesh, bands at 4 k-points): 8.2 min on 32 vCPUs (Intel Xeon).", "Together these used 4.5 vCPU-hours."]}}